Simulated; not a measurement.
{"material": "Fm-3m Co₂MnSi(110) on Pnma YScO₃(100)", "family": "metals on semiconductors and insulators", "design": {"substrate": "YScO3", "film": "Co2MnSi", "fit": 1}, "method": "One abrupt interface between two stoichiometric slabs in vacuum, at 0 K, with the film strained to the substrate. Indices are on the axes of each space group's standard setting. Each crystal was relaxed beforehand in r²SCAN+rVV10 in VASP. The learned potential PET-MAD ranked its faces and endings, and with D3 chose the arrangement, and but for magnetic metals and some other magnets set the film's thinning and inner displacements and each slab's far face, which DFT holds as they are. r²SCAN+rVV10 in our DFT code (PAW, 480 eV, dipole correction) relaxed up to 6 Å on each side of the interface, and the same atoms of each slab alone, for up to three pairs of endings. The values are those of the pair with the highest work of separation less the cost of its two cuts, which is the potential's less what the bare slabs gain in DFT. Band edges are those of the unstrained bulk crystals in HSE06, plus any spin–orbit shift from r²SCAN in VASP, lined up by the atoms' potentials in each slab's middle, and followed to the interface along any field there.", "check_against_measurements": {"summary": "The barriers were compared with published measurements on 249 pairs, whatever face was measured and with a pair's two barriers related by its measured gap, and were 0.45 eV off for electrons and 0.53 for holes (root mean square), with the largest misses on wide gaps. Their differences between two substrates under one metal beat predicting none, though for electrons only narrowly without the gaps of over 5 eV, but those between two metals on one substrate didn't: they were 0.44 eV off against 0.38, though 70% of those measured at 0.2 eV or more had the right sign. The works were compared with those of 62 pairs, mostly from liquid drops on ceramics or glass and then raised by 28% (the median by which the solid metals' calculated surface energies exceed their liquids' measured surface tensions), and were 0.76 J/m² too high on average, most of all on nitrides, SiC and diamond, and their differences were worse than predicting none (1.04 against 0.54 J/m²). The dipole is unchecked. Where two metals' barriers were calculated to differ by 0.65 eV or more, the measured difference was typically a third of that, so a ranking of metals is the calculation's, and may not hold in real contacts. The 25 electron barriers that were calculated at 0.6 eV or less, with 1.5 eV or more for holes, were 0.5 eV too low on average. About a fifth of the library was added after this comparison: most of its magnets, ordered alloys and semimetals, every crystal of over 24 atoms, and those with Pr, Nd or a noble gas. Eleven electron barriers with those metals, seven of them Cr's, were then 0.77 eV off, or 0.43 without Cr on BN, which was 2.2 eV too low. Three more were stopped unfinished.", "properties": {"electron barrier": {"bar": "missed, with an error in a change of substrate of 0.63 eV, against a bar of 0.40 and 1.31 for predicting no change", "least_change_taken_as_resolved": "0.65 eV"}, "hole barrier": {"bar": "missed, with an error in a change of substrate of 0.80 eV, against a bar of 0.40 and 1.71 for predicting no change", "least_change_taken_as_resolved": "0.8 eV"}}, "failed": {"a barrier's change between two metals on one substrate": "an error of 0.44 eV, against a bar of 0.40 and 0.38 for predicting no change", "work of separation": "an error in a change of 1.04 J/m², against a bar of 0.45 and 0.54 for predicting no change"}}, "known_limit": "Against measurements of liquid metals on crystals with a gap, this method's works of separation did worse than predicting no change. They are those of ideal, clean faces, and can be many times the measured ones, above all on diamond, SiC and nitrides.", "warnings": ["Nothing tests how far the two crystals would react in time, or whether this interface could be grown. Other faces, endings or oxygen contents can give very different values."], "substrate": {"formula": "YScO3", "space_group": "Pnma", "lattice_lengths_A": [5.715, 7.888, 5.417], "face": "(100)", "cells_in_the_ending": 1, "outer_planes_before_relaxing": "O₂, YO at 0.8 Å, Sc₂ at 1.1 Å, YO at 1.4 Å", "on_the_relaxed_bare_face": "each element's outermost atom lies at a depth of 0.0 Å for O, 0.7 Å for Y and 0.9 Å for Sc", "hse06_gap_eV": 6.3, "r2scan_rvv10_gap_without_spin_orbit_coupling_eV": 5.03, "spin_orbit_coupling_included": true, "bare_ionisation_energy_eV": 7.09, "bare_electron_affinity_eV": 0.79}, "film": {"formula": "Co2MnSi", "space_group": "Fm-3m", "lattice_lengths_A": [5.573, 5.573, 5.573], "face": "(110)", "cells_in_the_ending": 1, "outer_planes_before_relaxing": "Co₂MnSi, Co₂MnSi at 2.0 Å", "on_the_relaxed_bare_face": "each element's outermost atom lies at a depth of 0.0 Å for Mn, 0.1 Å for Co and 0.2 Å for Si", "note": "The lattice lengths are the unstrained crystal's, and the bare levels the strained film's.", "bare_work_function_eV": 4.77}, "fit": "2 cells of Co₂MnSi(110) on 1 of YScO₃(100), with [001] along [001], in 42.7 Å² and 118 atoms; the film is strained by +0.1% and −2.8% in the plane and +1.5% along its normal", "values": {"electron_barrier_eV": 2.77, "hole_barrier_eV": 3.53, "work_of_separation_J_per_m2": 1.75, "shortest_distance_across_A": 1.9, "interface_dipole_eV": 1.21}, "standard_errors": {}, "definitions": {"electron_barrier_eV": "The substrate's conduction edge less the Fermi level.", "hole_barrier_eV": "The Fermi level less the substrate's valence edge.", "work_of_separation_J_per_m2": "The energy to part the interface into two relaxed slabs, with the film still strained.", "shortest_distance_across_A": "The shortest distance between an atom of the substrate and one of the film.", "interface_dipole_eV": "How far joining raises the film's levels against the substrate's, from where a common vacuum level puts them."}, "search": ["the learned potential PET-MAD, with D3's dispersion, relaxed 32 placings, and has a work of separation of 1.76 J/m² for this one", "YScO₃ ends, before relaxing and in one cell of its face, in O₂, YO at 0.8 Å, Sc₂ at 1.1 Å, YO at 1.4 Å", "Co₂MnSi ends, before relaxing and in one cell of its face, in Co₂MnSi, Co₂MnSi at 2.0 Å", "the potential has no spin, and was given Ni in place of Co", "in the search, ferromagnetic Co₂MnSi kept its bulk's structure throughout"], "other_endings": [], "bonding": "shortest distance across 1.90 Å (Mn–O, the film's atom first); contacts within 1.17 times their covalent radii and 0.7 Å of both atoms' shortest: Mn–O 4.7 per nm² at 1.90 Å, Co–Y 7.0 per nm² at 2.86–3.51 Å, Si–Sc 4.7 per nm² at 3.17 Å", "structure": {"cell_A": [[5.417, 0.0, 0.0], [0.0, 7.888, 0.0], [0.0, 0.0, 44.8]], "symbols": "O O Y O Sc Sc O Y O O O O Y O Sc Sc O Y O O O O Y O Sc Sc O Y O O O O Y O Sc Sc O Y O O O O Y O Sc Sc O Y O O O O Y O Sc Sc O Y O O O O Y O Sc Sc O Y O O Co Co Mn Si Co Co Mn Si Co Co Mn Si Co Co Mn Si Co Co Mn Si Co Co Mn Si Co Co Mn Si Co Co Mn Si Co Co Mn Si Co Co Mn Si Co Co Mn Si Co Co Mn Si", "substrate_atoms": 70, "positions_from_the_learned_potential_A": [[3.43, 3.81, 7.04], [3.43, 0.14, 7.04], [2.8, 5.92, 7.71], [0.57, 1.97, 7.49], [5.25, 0.12, 7.9], [5.25, 3.83, 7.89], [4.91, 5.92, 8.05], [2.65, 1.98, 8.05], [1.57, 4.49, 8.99], [1.57, 7.35, 8.99], [4.4, 3.44, 9.64], [4.4, 0.51, 9.64], [0.15, 5.92, 10.31], [1.99, 1.97, 10.32], [2.67, 0.02, 10.68], [2.67, 3.92, 10.68], [3.39, 5.92, 10.93], [5.3, 1.97, 11.07], [1.04, 4.48, 11.82], [1.05, 7.35, 11.82], [3.73, 3.41, 12.44], [3.73, 0.53, 12.44], [2.61, 5.92, 13.17], [0.7, 1.97, 13.21], [0.0, 0.0, 13.54], [0.0, 3.94, 13.54], [4.71, 5.92, 13.86], [2.81, 1.97, 13.9], [1.68, 4.48, 14.64], [1.68, 7.36, 14.64], [4.39, 3.41, 15.29], [4.39, 0.53, 15.29], [0.1, 5.92, 16.03], [2.01, 1.97, 16.07], [2.71, 0.0, 16.39], [2.71, 3.94, 16.39], [3.41, 5.92, 16.72], [5.31, 1.97, 16.76], [1.03, 4.48, 17.5], [1.03, 7.36, 17.5], [3.73, 3.41, 18.15], [3.73, 0.53, 18.15], [2.61, 5.92, 18.89], [0.7, 1.97, 18.93], [0.0, 0.0, 19.25], [0.0, 3.94, 19.25], [4.71, 5.92, 19.58], [2.81, 1.97, 19.62], [1.68, 4.48, 20.35], [1.68, 7.36, 20.35], [4.39, 3.41, 20.99], [4.39, 0.53, 20.99], [0.11, 5.92, 21.74], [2.02, 1.97, 21.83], [2.73, 7.88, 22.08], [2.73, 3.95, 22.08], [3.41, 5.92, 22.4], [5.28, 1.97, 22.47], [1.06, 4.47, 23.21], [1.05, 7.37, 23.2], [3.8, 3.43, 23.82], [3.8, 0.52, 23.82], [2.67, 5.91, 24.58], [0.56, 1.97, 24.64], [0.07, 7.81, 24.94], [0.07, 4.02, 24.94], [4.79, 5.92, 25.1], [2.64, 1.97, 25.14], [1.92, 4.17, 25.83], [1.91, 7.65, 25.83], [0.46, 3.94, 37.76], [3.16, 3.94, 37.76], [4.52, 5.91, 37.76], [1.81, 5.91, 37.76], [3.16, 5.91, 35.76], [0.46, 5.91, 35.76], [1.81, 3.94, 35.76], [4.52, 3.94, 35.76], [0.46, 3.94, 33.76], [3.16, 3.94, 33.76], [4.52, 5.91, 33.76], [1.81, 5.91, 33.76], [3.16, 5.91, 31.76], [0.46, 5.91, 31.76], [1.81, 3.94, 31.76], [4.52, 3.94, 31.76], [0.46, 3.94, 29.76], [3.16, 3.94, 29.76], [4.52, 5.91, 29.76], [1.81, 5.91, 29.76], [3.16, 5.91, 27.76], [0.46, 5.91, 27.76], [1.81, 3.94, 27.76], [4.52, 3.94, 27.76], [0.46, 7.88, 37.76], [3.16, 7.88, 37.76], [4.52, 1.96, 37.76], [1.81, 1.96, 37.76], [3.16, 1.96, 35.76], [0.46, 1.96, 35.76], [1.81, 7.88, 35.76], [4.52, 7.88, 35.76], [0.46, 7.88, 33.76], [3.16, 7.88, 33.76], [4.52, 1.96, 33.76], [1.81, 1.96, 33.76], [3.16, 1.96, 31.76], [0.46, 1.96, 31.76], [1.81, 7.88, 31.76], [4.52, 7.88, 31.76], [0.46, 7.88, 29.76], [3.16, 7.88, 29.76], [4.52, 1.96, 29.76], [1.81, 1.96, 29.76], [3.16, 1.96, 27.76], [0.46, 1.96, 27.76], [1.81, 7.88, 27.76], [4.52, 7.88, 27.76]], "relaxed_positions_A": [[3.43, 3.81, 7.04], [3.43, 0.14, 7.04], [2.8, 5.92, 7.71], [0.57, 1.97, 7.49], [5.25, 0.12, 7.9], [5.25, 3.83, 7.89], [4.91, 5.92, 8.05], [2.65, 1.98, 8.05], [1.57, 4.49, 8.99], [1.57, 7.35, 8.99], [4.4, 3.44, 9.64], [4.4, 0.51, 9.64], [0.15, 5.92, 10.31], [1.99, 1.97, 10.32], [2.67, 0.02, 10.68], [2.67, 3.92, 10.68], [3.39, 5.92, 10.93], [5.3, 1.97, 11.07], [1.04, 4.48, 11.82], [1.05, 7.35, 11.82], [3.73, 3.41, 12.44], [3.73, 0.53, 12.44], [2.61, 5.92, 13.17], [0.7, 1.97, 13.21], [0.0, 0.0, 13.54], [0.0, 3.94, 13.54], [4.71, 5.92, 13.86], [2.81, 1.97, 13.9], [1.68, 4.48, 14.64], [1.68, 7.36, 14.64], [4.39, 3.41, 15.29], [4.39, 0.53, 15.29], [0.1, 5.92, 16.03], [2.01, 1.97, 16.07], [2.71, 0.0, 16.39], [2.71, 3.94, 16.39], [3.41, 5.92, 16.72], [5.31, 1.97, 16.76], [1.03, 4.48, 17.5], [1.03, 7.36, 17.5], [3.73, 3.41, 18.15], [3.73, 0.53, 18.15], [2.61, 5.92, 18.89], [0.7, 1.97, 18.93], [0.0, 0.0, 19.25], [0.0, 3.94, 19.25], [4.71, 5.92, 19.58], [2.81, 1.97, 19.62], [1.68, 4.48, 20.35], [1.68, 7.36, 20.35], [4.38, 3.41, 20.99], [4.38, 0.54, 20.99], [0.11, 5.92, 21.74], [2.02, 1.97, 21.82], [2.72, 7.89, 22.09], [2.72, 3.94, 22.09], [3.4, 5.92, 22.4], [5.29, 1.97, 22.49], [1.03, 4.46, 23.2], [1.03, 7.37, 23.2], [3.8, 3.42, 23.83], [3.8, 0.52, 23.82], [2.67, 5.91, 24.56], [0.56, 1.97, 24.66], [0.04, 7.82, 24.96], [0.04, 4.01, 24.96], [4.77, 5.91, 25.15], [2.66, 1.97, 25.17], [1.93, 4.18, 25.77], [1.93, 7.65, 25.77], [0.59, 3.94, 37.87], [3.3, 3.94, 37.87], [4.65, 5.91, 37.87], [1.94, 5.91, 37.87], [3.3, 5.91, 35.87], [0.59, 5.91, 35.87], [1.94, 3.94, 35.87], [4.65, 3.94, 35.87], [0.59, 3.94, 33.87], [3.3, 3.94, 33.87], [4.65, 5.91, 33.87], [1.94, 5.91, 33.87], [3.29, 5.9, 31.88], [0.59, 5.9, 31.88], [1.94, 3.93, 31.89], [4.65, 3.93, 31.87], [0.62, 3.94, 29.88], [3.26, 3.93, 29.89], [4.66, 5.91, 29.93], [1.93, 5.91, 29.85], [3.36, 5.91, 28.0], [0.51, 5.91, 27.95], [1.94, 3.95, 27.66], [4.63, 3.92, 28.02], [0.59, 7.88, 37.87], [3.3, 7.88, 37.87], [4.65, 1.97, 37.87], [1.94, 1.97, 37.87], [3.3, 1.97, 35.87], [0.59, 1.97, 35.87], [1.94, 7.88, 35.87], [4.65, 7.88, 35.87], [0.59, 7.88, 33.87], [3.3, 7.88, 33.87], [4.65, 1.97, 33.87], [1.94, 1.97, 33.87], [3.29, 1.96, 31.88], [0.6, 1.96, 31.89], [1.94, 7.88, 31.89], [4.65, 7.88, 31.87], [0.62, 7.88, 29.88], [3.26, 7.88, 29.89], [4.67, 1.96, 29.93], [1.94, 1.96, 29.82], [3.39, 1.96, 27.94], [0.49, 1.96, 27.9], [1.94, 7.86, 27.66], [4.63, 7.9, 28.02]], "largest_force_eV_per_A": 0.059}, "run_times": ["structure search with the learned potential PET-MAD and D3 (118 atoms): 154 s on 16 vCPUs (Intel Xeon).", "r²SCAN+rVV10 potentials and edges of a bulk crystal in our DFT code (20 atoms): 13 s on 16 vCPUs (AMD EPYC).", "HSE06 band edges of a bulk crystal in our DFT code (20 atoms): 14 s on 60 vCPUs (AMD EPYC).", "r²SCAN+rVV10 relaxation of a slab in our DFT code, 3 runs (48 to 118 atoms): 77 to 1,501 s each on 16 vCPUs (AMD EPYC, Intel Xeon).", "r²SCAN+rVV10 single point of a slab in our DFT code, 3 runs (48 to 118 atoms): 58 to 471 s each on 16 vCPUs (AMD EPYC)."]}